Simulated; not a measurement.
{"reaction": "Si(CH3)3(N(CH3)2) + Si(O)(OSiH3)3 → Si(CH3)3(N(CH2)(CH3)) + Si(OH)(OSiH3)3", "site": "Si(O)(OSiH3)3 stands for a non-bridging oxygen, which is an Si–O radical. The surface is silica.", "what": "Abstraction. It breaks C–H, and makes O–H.", "about": "In area-selective deposition, unwanted growth often starts at a few sites or flaws of the surface that should stay bare. This is one first reaction at such a site, of a precursor, a fragment of one, an inhibitor, a co-reactant or a by-product. The second reactant is a small molecule that stands for one site of a surface, and its other groups only cap the bonds that would go on into the solid. It's free in the gas, so it lacks the solid's stiffness, crowding and neighbouring sites, and a cap that bends round and binds can set a value or a trend. Each molecule is taken as a monomer, though some dimerise, as many of Al's do. The entropies and rates are those of two free molecules, so they don't give a chance of sticking to a surface. The reaction was listed by rule, so the same pair may react faster in another way, and its molecules may never have been made. A complex may be held by a cap, and needn't be the lowest. Formulas show which atoms were joined at the start, and no multiple bonds.", "method": {"program": "PySCF 2.15.1, in Gaussian basis sets with density fitting. Elements beyond Kr have scalar-relativistic core potentials, and lighter ones no relativity.", "search": "The learned potential OrbMol-v2 searched each molecule's shapes, conformers and spins. It sought the path from random guesses with the bonds half made, and by drawing the free molecules together, and followed each saddle down on both sides. Isomers of one complex are taken to interconvert freely.", "structures": "The lowest few forms of each molecule and the lowest path's saddles were relaxed in ωB97X-D3(BJ), in def2-TZVP with def2-SVP on C and H. So were that path's intermediates, and the reactants' complex and the deepest one where the potential binds them by over 34 kJ/mol, in one whole spin. That functional also gave the harmonic vibrations (by finite differences), the dipoles, the Mayer bond orders and the Hirshfeld charges, whose free atoms are spherical, spin-restricted Hartree–Fock ones.", "energies": "Single points on those structures in def2-TZVPD, with no counterpoise correction. ωB97M-V is the main method, and each molecule has the spin that is lowest in it. Open shells are unrestricted, and so is a singlet saddle, pair's complex or molecule with a partly filled d shell, where ωB97X-D3(BJ) finds that lower. Those states were tested for stability only in that functional, from which the others start. The d⁰ molecules of Cr, Ru and Os were tested too, unless a doubt says otherwise, but are taken as open shells only where all four functionals prefer that by 8 kJ/mol or more, since exact exchange favours it. Other singlet molecules are restricted and untested. r²SCAN has no exact exchange, and usually puts barriers too low. Spin–orbit coupling is left out, but for the levels of free O, OH and halogen atoms, which are from separate first-order PBE0 runs in our DFT code.", "CCSD(T)": "On restricted Hartree–Fock orbitals with a frozen core, in def2-TZVPP, plus MP2's change on going to def2-QZVPP. It isn't extrapolated to a complete basis. Transition metals' outer s and p shells, and the d shells of Ga to Br and In to I, are correlated in these valence bases with no counterpoise correction, which overbinds their saddles and complexes (by up to 26 kJ/mol, or 39%, in a few tests in MP2).", "thermal_terms": "Ideal gases at 1 bar, of rigid rotors with unscaled harmonic vibrations, each in one conformer. The entropy of modes under about 100 cm⁻¹ is damped by Grimme's formula. All the methods share these terms.", "rates": "Transition-state theory from the free reactants over each saddle, with Eckart's tunnelling. That is in series with their meeting, as hard spheres 5 Å across, and with the products' parting, by detailed balance with such a meeting (or for a single product, with its falling apart at kT/h). They're forward rates, in the limit of high pressure, with any complex in a steady state. An error of 10 kJ/mol changes one eightfold at 300 °C. The shared entropies' error can be tenfold too, and isn't in the spread."}, "known_errors": ["Against measurements on small molecules, ωB97M-V missed three of our five marks. Its reaction enthalpies are off by 7 kJ/mol on average (8%) in 27 cases with no transition metal, which passed, and by 20 (24%) in 14 with one, which missed. Its 16 rates of abstraction are off threefold on average, which passed. Its 12 other rates are off twentyfold, and their changes between like cases by 106%, which missed. The worst are its only two of transition metals: Ti(NMe2)4 with NH3 is ten million times too slow, for no known reason, and Fe(CO)4 with H2, which changes spin, 20,000 times too fast. Its 20 activation energies are off by 7 kJ/mol (42%), which missed. In that order CCSD(T), which lacks that Ti case, is off by 6%, 16%, elevenfold, eightfold and 21%. Four more cases have no calculated rate. Nearly all the rates are of silanes and germanes, and none is of Mo, W, Ru, Rh or Ir, nor of an exchange between centres, a silylation, an addition to an oxo or a transfer of O.", "In 47 random cases with a rate, most of them small, a separate search from other random starts gave one over ten times higher in 1 (2%), by 300,000 times, and over ten times lower in 2.", "DFT refines only the potential's lowest saddle for a stage, unless that fails. ", "No site's model was checked against a measurement on a surface. So a small difference between two sites may be chance."], "molecules": {"Si(CH3)3(N(CH3)2)": {"spin": "singlet", "reacting_bonds": ["C–H 1.10 Å, order 0.96"], "charges_e": ["C -0.07"], "dipole_D": 0.31, "symmetry_number": 1}, "Si(O)(OSiH3)3": {"spin": "doublet", "dipole_D": 1.33, "symmetry_number": 1}, "Si(CH3)3(N(CH2)(CH3))": {"spin": "doublet", "dipole_D": 1.08, "symmetry_number": 1}, "Si(OH)(OSiH3)3": {"spin": "singlet", "reacting_bonds": ["O–H 0.96 Å, order 0.93"], "charges_e": ["O -0.31"], "dipole_D": 0.85, "symmetry_number": 1}}, "reaction_enthalpy_at_298_K_kJ_mol": {"ωB97M-V": -130.4, "PW6B95-D3(BJ)": -128.7, "PBE0-D3(BJ)": -129.4, "r²SCAN-D4": -130.1, "CCSD(T)": -135.6, "range": "6.9 kJ/mol, 5% of their mean size", "signs": "agree"}, "of_which_zero_point_kJ_mol": -4.8, "reaction_entropy_at_298_K_J_mol_K": 0.8, "ωB97M-V_reaction_free_energy_at_1_bar_kJ_mol": {"100 °C": -131.1, "200 °C": -132.0, "300 °C": -133.2, "400 °C": -134.6}, "paths": [{"whole_spin": "doublet", "tries": 88, "path": "The lowest found. A lower one may exist.", "stages": [{"no_barrier": "On the potential the free reactants can fall together into the products' complex with no barrier. ωB97X-D3(BJ) single points at 19 places on that approach, from +6 to -168 kJ/mol over those molecules in their lowest spins, show none over 4 kJ/mol, though one between two of them wouldn't show, and that functional and basis tend to bind more than ωB97M-V does."}], "lowest_complexes_found": [{"what": "the products' complex", "enthalpy_over_the_free_reactants_at_298_K_kJ_mol": {"ωB97M-V": -172.6, "PW6B95-D3(BJ)": -174.6, "PBE0-D3(BJ)": -176.5, "r²SCAN-D4": -175.0, "range": "3.9 kJ/mol, 2% of their mean size", "signs": "agree"}, "entropy_at_298_K_J_mol_K": -207.6, "parting": ["C–H 1.97 Å, order 0.20"], "forming": ["O–H 0.98 Å, order 0.84"], "charge_on_the_first_reactants_atoms_e": 0.27, "spin_on_them": 0.96}]}], "rates": {"no_saddle": "The methods enter only by the reaction's free energy, so their agreement says nothing of the rate's error.", "°C": [100, 200, 300, 400], "log10_rate_constant_cm3_per_molecule_and_s": {"hard spheres": [-9.6, -9.5, -9.5, -9.5]}, "ωB97M-V_log10_chance_per_collision": [0.0, 0.0, 0.0, 0.0], "ωB97M-V_limited_at_300_°C_by": "the reactants' meeting, so this is only a ceiling, and the need to line up can make the real rate far lower"}, "run_times": ["search over shapes, conformers and spins, with the learned potential OrbMol-v2, 4 runs (17 to 22 atoms): 46 to 74 s each on 4 vCPUs (AMD EPYC, Intel Xeon).", "ωB97X-D3(BJ) relaxations and vibrations, and single points in four functionals, in PySCF, 2 runs (21 to 22 atoms): 660 to 1,014 s each on 8 vCPUs (AMD EPYC).", "ωB97X-D3(BJ) relaxations and vibrations, and single points in four functionals, in PySCF, 2 runs (17 to 18 atoms): 841 to 2,027 s each on 16 vCPUs (AMD EPYC, Intel Xeon).", "search for a reaction's path, with the learned potential OrbMol-v2 (39 atoms): 1,960 s on 16 vCPUs (AMD EPYC).", "ωB97X-D3(BJ) single points along a path, in PySCF (39 atoms): 4,633 s on 32 vCPUs (AMD EPYC).", "ωB97X-D3(BJ) relaxation of a complex, its vibrations, and single points in four functionals, in PySCF (39 atoms): 13,283 s on 32 vCPUs (AMD EPYC).", "CCSD(T) in a triple-zeta basis, and MP2 in that and a quadruple-zeta one, in PySCF, 4 runs (17 to 22 atoms): 2,165 to 15,304 s each on 32 vCPUs (AMD EPYC, Intel Xeon)."]}